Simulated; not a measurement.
{"material": "amorphous Al₅₆Si₃₁Mg₁₃ oxide", "family": "silicate, aluminate and oxynitride glasses", "design": {"Al": 56, "Mg": 13, "Sr": 0, "La": 0, "Y": 0, "Sc": 0, "Ta": 0, "Ti": 0, "nitrogen": 0}, "nominal_atomic_percent": {"Al": 21.62, "Si": 11.97, "Mg": 5.02, "O": 61.39}, "method": "One small cell of this glass, which a learned potential quenched from the melt. r²SCAN in the DFT code relaxed the atoms without spin, in a cell whose volume the potential had set, and HSE06 was run on the result. A gap lies between a cell's highest filled and lowest empty levels at Γ, so tail and defect states count. The formation energy is from the elements' crystals and O₂ and N₂ molecules, with no correction. The quench is many orders of magnitude faster than any real melt's, and the glass has no hydrogen or pores, so a deposited film may be denser or lighter. This composition may crystallise or unmix when it is really melted.", "check_against_measurements": "None of these values has been checked against measurements.", "atoms_in_the_cell": {"Al": 18, "Mg": 4, "O": 51, "Si": 10}, "shows_crystalline_order": false, "formation_energy_ev_per_atom": -3.018, "r2scan_gap_ev": 3.864, "hse06_gap_ev": 4.931, "relaxation": {"converged": true, "steps": 12, "energy_change_ev": -0.118, "largest_force_left_ev_per_angstrom": 0.019}, "structure_from_the_learned_potential": {"cubic_cell_side_angstrom": 10.167, "positions_angstrom": {"Al": [[3.546, 2.391, 2.315], [5.347, 4.275, 1.61], [8.097, 8.03, 9.676], [4.271, 7.086, 6.38], [1.608, 8.782, 5.487], [5.148, 6.996, 9.428], [3.174, 9.248, 8.077], [1.573, 5.713, 6.482], [3.821, 4.542, 9.541], [6.806, 7.105, 2.041], [1.741, 2.796, 5.073], [5.686, 2.602, 7.464], [8.157, 9.806, 3.746], [9.506, 0.468, 0.918], [1.609, 4.714, 3.346], [0.03, 2.48, 9.265], [6.454, 2.649, 4.051], [5.875, 9.951, 8.903]], "Mg": [[7.498, 4.763, 9.865], [5.673, 10.014, 2.324], [6.362, 0.504, 5.785], [0.567, 9.972, 8.73]], "O": [[6.864, 2.963, 8.723], [9.487, 4.113, 9.615], [1.657, 3.15, 8.654], [2.166, 8.459, 1.261], [0.03, 4.627, 2.693], [2.274, 2.999, 3.352], [7.228, 8.869, 8.325], [6.148, 0.76, 0.201], [4.58, 8.759, 9.047], [5.718, 6.873, 7.605], [8.572, 1.749, 0.078], [0.613, 9.769, 6.556], [6.534, 7.619, 0.331], [3.394, 6.452, 9.893], [0.777, 7.162, 5.617], [0.296, 1.926, 5.27], [0.743, 1.144, 0.085], [4.198, 8.264, 2.732], [2.738, 5.959, 2.882], [3.167, 8.575, 6.436], [5.339, 5.986, 2.333], [8.558, 6.403, 9.27], [3.752, 3.622, 0.933], [2.775, 0.74, 8.33], [6.027, 8.723, 5.912], [6.084, 2.643, 5.778], [5.477, 5.227, 9.874], [4.163, 3.206, 8.308], [6.567, 0.859, 3.773], [8.35, 0.409, 5.607], [3.628, 0.557, 2.198], [2.874, 2.327, 6.27], [2.053, 9.27, 3.885], [5.576, 0.847, 7.597], [9.315, 9.154, 10.082], [8.306, 7.31, 6.554], [1.838, 8.418, 8.89], [1.508, 4.568, 5.142], [5.059, 3.088, 2.993], [9.683, 1.462, 7.811], [9.109, 0.407, 2.542], [0.848, 6.341, 0.082], [7.953, 5.797, 1.968], [7.746, 3.708, 3.602], [3.163, 5.955, 7.123], [6.733, 3.359, 0.997], [0.386, 5.591, 7.698], [9.232, 8.504, 4.328], [4.547, 6.571, 4.767], [8.83, 5.868, 4.507], [7.01, 8.639, 2.8]], "Si": [[9.759, 0.896, 6.263], [7.038, 2.148, 10.143], [10.007, 5.602, 9.178], [2.866, 9.254, 2.516], [2.783, 2.301, 7.873], [6.884, 7.922, 6.974], [8.692, 4.923, 3.17], [9.288, 7.215, 5.228], [2.053, 7.418, 10.165], [4.119, 6.669, 3.252]]}}, "structure_relaxed_by_dft": {"cubic_cell_side_angstrom": 10.167, "positions_angstrom": {"Al": [[3.527, 2.368, 2.329], [5.316, 4.241, 1.568], [8.103, 8.037, 9.666], [4.222, 7.066, 6.377], [1.576, 8.797, 5.499], [5.106, 6.944, 9.431], [3.176, 9.282, 8.073], [1.533, 5.719, 6.457], [3.666, 4.419, 9.517], [6.809, 7.076, 2.031], [1.681, 2.821, 5.065], [5.757, 2.579, 7.455], [8.178, 9.831, 3.741], [9.543, 0.482, 0.941], [1.587, 4.701, 3.31], [0.1, 2.525, 9.36], [6.472, 2.639, 4.039], [5.881, 9.933, 8.905]], "Mg": [[7.53, 4.776, 9.968], [5.685, 9.984, 2.347], [6.383, 0.5, 5.798], [0.594, 10.045, 8.744]], "O": [[6.929, 2.941, 8.708], [9.539, 4.141, 9.686], [1.897, 3.291, 8.871], [2.114, 8.485, 1.269], [0.023, 4.584, 2.626], [2.254, 2.984, 3.354], [7.22, 8.841, 8.307], [6.205, 0.736, 0.195], [4.572, 8.755, 9.049], [5.673, 6.863, 7.585], [8.622, 1.766, 0.078], [0.632, 9.816, 6.576], [6.523, 7.576, 0.311], [3.353, 6.468, 9.902], [0.745, 7.174, 5.638], [0.249, 1.934, 5.206], [0.796, 1.164, 0.141], [4.195, 8.238, 2.697], [2.736, 5.922, 2.835], [3.152, 8.577, 6.447], [5.356, 5.951, 2.352], [8.555, 6.4, 9.245], [3.723, 3.568, 0.948], [2.761, 0.776, 8.341], [6.022, 8.722, 5.893], [6.09, 2.61, 5.761], [5.387, 5.169, 9.892], [4.251, 3.173, 8.272], [6.599, 0.833, 3.782], [8.35, 0.455, 5.729], [3.631, 0.528, 2.22], [2.763, 2.402, 6.32], [2.043, 9.253, 3.884], [5.576, 0.825, 7.598], [9.302, 9.193, 10.068], [8.26, 7.263, 6.509], [1.836, 8.461, 8.892], [1.452, 4.594, 5.1], [5.054, 3.054, 2.983], [9.884, 1.583, 7.833], [9.12, 0.433, 2.549], [0.809, 6.4, 0.06], [7.949, 5.755, 1.88], [7.746, 3.711, 3.577], [3.121, 5.927, 7.104], [6.725, 3.324, 0.999], [0.382, 5.512, 7.699], [9.245, 8.567, 4.371], [4.484, 6.576, 4.756], [8.83, 5.927, 4.395], [7.034, 8.607, 2.786]], "Si": [[9.782, 0.958, 6.296], [7.079, 2.137, 10.129], [10.005, 5.612, 9.171], [2.861, 9.227, 2.522], [2.832, 2.336, 7.909], [6.852, 7.905, 6.953], [8.695, 4.912, 3.115], [9.266, 7.236, 5.201], [2.03, 7.453, 10.157], [4.113, 6.642, 3.228]]}}, "run_times": ["a learned potential's quench at 7 K/ps in LAMMPS, 4 melts to a run, 4 runs (396 to 399 atoms): 2,745 to 4,376 s each on 4 vCPUs (AMD EPYC, Intel Xeon).", "a learned potential's quench of 6 small cells in LAMMPS (83 atoms): 190 s on 4 vCPUs (AMD EPYC).", "r²SCAN relaxation, 6 runs (83 atoms): 16 to 36 s each on 16 vCPUs (AMD EPYC).", "r²SCAN single point, 6 runs (83 atoms): 5 to 14 s each on 16 vCPUs (AMD EPYC, Intel Xeon).", "HSE06 single point, 6 runs (83 atoms): 13 to 27 s each on 16 vCPUs (AMD EPYC, Intel Xeon)."]}